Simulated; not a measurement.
{"material": "amorphous Si₆₂Y₃₈ oxynitride with 7% N", "family": "silicate, aluminate and oxynitride glasses", "design": {"Al": 0, "Mg": 0, "Sr": 0, "La": 0, "Y": 38, "Sc": 0, "Ta": 0, "Ti": 0, "nitrogen": 7}, "nominal_atomic_percent": {"Si": 22.55, "Y": 13.82, "O": 59.17, "N": 4.45}, "method": "One small cell of this glass, which a learned potential quenched from the melt. r²SCAN in the DFT code relaxed the atoms without spin, in a cell whose volume the potential had set, and HSE06 was run on the result. A gap lies between a cell's highest filled and lowest empty levels at Γ, so tail and defect states count. The formation energy is from the elements' crystals and O₂ and N₂ molecules, with no correction. The quench is many orders of magnitude faster than any real melt's, and the glass has no hydrogen or pores, so a deposited film may be denser or lighter. This composition may crystallise, unmix or lose nitrogen when it is really melted.", "check_against_measurements": "None of these values has been checked against measurements.", "atoms_in_the_cell": {"N": 3, "O": 48, "Si": 18, "Y": 11}, "shows_crystalline_order": false, "formation_energy_ev_per_atom": -3.121, "r2scan_gap_ev": 4.239, "hse06_gap_ev": 5.233, "relaxation": {"converged": true, "steps": 10, "energy_change_ev": -0.111, "largest_force_left_ev_per_angstrom": 0.047}, "structure_from_the_learned_potential": {"cubic_cell_side_angstrom": 10.272, "positions_angstrom": {"N": [[3.852, 0.542, 7.534], [9.18, 3.715, 7.603], [5.746, 0.895, 9.649]], "O": [[3.794, 2.918, 1.955], [9.338, 9.704, 9.524], [8.039, 0.164, 3.199], [9.193, 8.645, 7.09], [2.005, 1.271, 4.743], [7.274, 2.154, 1.451], [5.936, 9.019, 7.066], [5.747, 3.652, 10.108], [4.286, 7.753, 9.662], [4.446, 2.683, 5.145], [5.547, 0.636, 2.524], [9.285, 1.478, 5.813], [1.455, 4.232, 1.871], [6.228, 8.773, 4.183], [1.662, 7.859, 0.799], [9.651, 3.037, 2.764], [0.62, 3.614, 5.47], [3.343, 4.848, 0.161], [8.628, 8.075, 4.419], [7.916, 2.218, 9.291], [1.792, 5.195, 7.586], [3.26, 0.381, 0.017], [7.288, 8.169, 1.925], [0.33, 9.274, 2.379], [3.911, 9.068, 2.643], [3.634, 5.429, 2.706], [8.4, 4.958, 5.219], [4.203, 7.227, 4.5], [3.684, 2.737, 8.83], [6.602, 3.614, 6.475], [6.992, 8.276, 9.486], [0.502, 9.292, 5.147], [2.487, 5.434, 5.141], [1.12, 1.94, 7.354], [9.842, 6.639, 2.091], [4.151, 9.81, 5.162], [6.225, 1.05, 6.224], [8.426, 4.764, 10.107], [6.846, 2.402, 4.058], [1.709, 7.089, 3.393], [10.261, 2.921, 10.253], [1.277, 9.215, 8.502], [4.482, 5.206, 8.191], [1.244, 1.536, 1.864], [10.114, 7.128, 9.139], [2.499, 7.589, 6.896], [7.415, 5.882, 7.554], [0.249, 6.705, 5.754]], "Si": [[7.602, 8.805, 3.357], [5.028, 10.229, 6.525], [6.582, 2.253, 10.255], [0.792, 7.723, 2.175], [7.915, 4.618, 6.711], [9.746, 8.16, 5.581], [8.999, 3.511, 9.308], [10.042, 8.606, 8.538], [4.388, 4.125, 9.354], [3.041, 6.331, 3.877], [1.736, 6.274, 6.407], [4.108, 1.108, 9.1], [4.64, 8.701, 4.017], [3.096, 4.298, 1.695], [6.028, 2.517, 5.467], [10.102, 2.65, 6.573], [6.925, 1.378, 2.817], [0.452, 2.941, 1.555]], "Y": [[9.987, 4.971, 3.926], [8.424, 6.835, 0.306], [10.264, 0.889, 3.883], [2.674, 3.271, 6.445], [3.501, 1.243, 3.193], [1.168, 10.088, 0.407], [1.952, 10.149, 6.557], [7.482, 10.193, 8.35], [5.253, 9.151, 0.724], [5.734, 7.086, 8.084], [2.397, 6.856, 9.204]]}}, "structure_relaxed_by_dft": {"cubic_cell_side_angstrom": 10.272, "positions_angstrom": {"N": [[3.864, 0.572, 7.522], [9.196, 3.678, 7.625], [5.741, 0.888, 9.674]], "O": [[3.834, 2.983, 1.984], [9.311, 9.687, 9.503], [8.019, 0.163, 3.228], [9.18, 8.643, 7.086], [1.993, 1.267, 4.76], [7.264, 2.141, 1.479], [5.917, 9.036, 7.074], [5.781, 3.648, 10.082], [4.266, 7.734, 9.615], [4.459, 2.668, 5.144], [5.53, 0.623, 2.588], [9.32, 1.479, 5.809], [1.476, 4.24, 1.819], [6.22, 8.721, 4.191], [1.646, 7.906, 0.776], [9.707, 3.036, 2.764], [0.639, 3.597, 5.481], [3.395, 4.879, 0.156], [8.621, 8.065, 4.4], [7.932, 2.193, 9.32], [1.771, 5.181, 7.567], [3.256, 0.35, 10.258], [7.294, 8.183, 1.899], [0.314, 9.318, 2.344], [3.904, 9.031, 2.628], [3.613, 5.521, 2.674], [8.401, 4.922, 5.258], [4.163, 7.261, 4.544], [3.68, 2.731, 8.878], [6.608, 3.598, 6.521], [6.941, 8.256, 9.47], [0.492, 9.289, 5.148], [2.427, 5.469, 5.095], [1.139, 1.931, 7.371], [9.838, 6.673, 2.063], [4.158, 9.839, 5.146], [6.247, 1.054, 6.221], [8.5, 4.72, 10.162], [6.877, 2.432, 4.073], [1.685, 7.179, 3.382], [0.022, 2.826, 10.258], [1.264, 9.212, 8.495], [4.494, 5.167, 8.158], [1.308, 1.54, 1.89], [10.1, 7.122, 9.115], [2.449, 7.584, 6.897], [7.437, 5.858, 7.619], [0.207, 6.7, 5.751]], "Si": [[7.59, 8.801, 3.348], [5.037, 10.257, 6.508], [6.593, 2.24, 0.002], [0.77, 7.765, 2.143], [7.927, 4.594, 6.767], [9.728, 8.166, 5.577], [9.036, 3.471, 9.33], [10.034, 8.602, 8.525], [4.411, 4.123, 9.348], [3.003, 6.392, 3.863], [1.695, 6.264, 6.393], [4.112, 1.11, 9.099], [4.633, 8.716, 4.013], [3.114, 4.341, 1.684], [6.045, 2.528, 5.473], [10.126, 2.634, 6.585], [6.902, 1.375, 2.854], [0.5, 2.927, 1.555]], "Y": [[9.972, 4.941, 3.959], [8.427, 6.826, 0.275], [0.003, 0.884, 3.883], [2.688, 3.254, 6.483], [3.507, 1.296, 3.218], [1.147, 10.135, 0.37], [1.972, 10.134, 6.54], [7.457, 10.165, 8.348], [5.226, 9.11, 0.696], [5.713, 7.068, 8.031], [2.366, 6.87, 9.184]]}}, "run_times": ["a learned potential's quench at 7 K/ps in LAMMPS, 4 melts to a run, 4 runs (396 to 404 atoms): 4,091 to 4,144 s each on 4 vCPUs (AMD EPYC).", "a learned potential's quench of 6 small cells in LAMMPS (80 atoms): 228 s on 4 vCPUs (AMD EPYC).", "r²SCAN relaxation, 6 runs (77 to 82 atoms): 23 to 73 s each on 16 vCPUs (Intel Xeon).", "r²SCAN single point, 6 runs (77 to 82 atoms): 10 to 20 s each on 16 vCPUs (Intel Xeon).", "HSE06 single point, 6 runs (77 to 82 atoms): 25 to 33 s each on 16 vCPUs (Intel Xeon)."]}